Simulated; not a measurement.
{"series": "Ordered monolayers: R = 1H,1H,2H,2H-perfluorohexyl; 4H-SiC(0001), with one OH on each top Si atom; 3.05 molecules per nm²", "what_changes": "the head", "about": "These values are gathered from the members' own records, and the series may have further members that aren't given here. A pair of members is compared in the methods that have both. The methods disagree on it if two put it in opposite orders, each by more than any stated margin, and it's otherwise too close to tell if one is within that margin. Signs are counted likewise. A percentage is null where the mean size is within the margin. Agreement between methods doesn't show that they're right.", "quantities": [{"quantity": "the energy of the equation, per molecule, in eV", "methods_and_checks": ["Plane-wave PAW DFT in VASP 6.6.1, at 0 K with no vibrations. rev-vdW-DF2 relaxed the structures, and r²SCAN+rVV10, optB88-vdW and BEEF-vdW are single points on those. These calculations missed our marks against measured monolayers, as their changes of work function are off by 69 to 87%, mostly too negative, and their energies are unchecked. A second, harder search of 55 random layers found a packing over 0.1 eV lower for 3 of them, by up to 0.3 eV (16%). It moved their changes of work function, which depend strongly on the packing, by about 0.14 eV (12%) on average, and by up to 1.6 eV."], "members": [{"member": "O–H* + R–Si(OH)₃ → O–Si(OH)₂R* + H₂O", "rev-vdW-DF2": -0.98, "r²SCAN+rVV10": -1.07, "optB88-vdW": -1.33, "BEEF-vdW": -0.67}, {"member": "O–H* + R–SiMe₂(NMe₂) → O–SiMe₂R* + HNMe₂", "rev-vdW-DF2": -0.5, "r²SCAN+rVV10": -0.63, "optB88-vdW": -0.88, "BEEF-vdW": -0.3}], "agreement": {"margin": 0.1, "all methods": {"on_each_member's_sign": {"agree": 2, "disagree": 0}, "on_each_pair's_order": {"agree": 1, "disagree": 0}}, "r²SCAN+rVV10 against rev-vdW-DF2": {"on_each_member's_sign": {"agree": 2, "disagree": 0}, "on_each_pair's_order": {"agree": 1, "disagree": 0}, "mean_difference": -0.11, "mean_absolute_difference_as_percent_of_the_mean_size": 14.9, "mean_absolute_difference_in_changes_between_members_as_percent_of_their_mean_size": 8.3}, "optB88-vdW against rev-vdW-DF2": {"on_each_member's_sign": {"agree": 2, "disagree": 0}, "on_each_pair's_order": {"agree": 1, "disagree": 0}, "mean_difference": -0.365, "mean_absolute_difference_as_percent_of_the_mean_size": 49.3, "mean_absolute_difference_in_changes_between_members_as_percent_of_their_mean_size": 6.2}, "BEEF-vdW against rev-vdW-DF2": {"on_each_member's_sign": {"agree": 2, "disagree": 0}, "on_each_pair's_order": {"agree": 1, "disagree": 0}, "mean_difference": 0.255, "mean_absolute_difference_as_percent_of_the_mean_size": 34.5, "mean_absolute_difference_in_changes_between_members_as_percent_of_their_mean_size": 22.9}}}, {"quantity": "the change of work function, in eV", "methods_and_checks": ["Plane-wave PAW DFT in VASP 6.6.1, at 0 K with no vibrations. rev-vdW-DF2 relaxed the structures, and r²SCAN+rVV10, optB88-vdW and BEEF-vdW are single points on those. These calculations missed our marks against measured monolayers, as their changes of work function are off by 69 to 87%, mostly too negative, and their energies are unchecked. A second, harder search of 55 random layers found a packing over 0.1 eV lower for 3 of them, by up to 0.3 eV (16%). It moved their changes of work function, which depend strongly on the packing, by about 0.14 eV (12%) on average, and by up to 1.6 eV."], "members": [{"member": "O–H* + R–Si(OH)₃ → O–Si(OH)₂R* + H₂O", "rev-vdW-DF2": 0.09, "r²SCAN+rVV10": 0.12, "optB88-vdW": 0.09, "BEEF-vdW": 0.11}, {"member": "O–H* + R–SiMe₂(NMe₂) → O–SiMe₂R* + HNMe₂", "rev-vdW-DF2": 1.11, "r²SCAN+rVV10": 1.15, "optB88-vdW": 1.12, "BEEF-vdW": 1.15}], "agreement": {"margin": 0.3, "all methods": {"on_each_member's_sign": {"agree": 1, "disagree": 0, "too_close_to_tell": 1}, "on_each_pair's_order": {"agree": 1, "disagree": 0}}, "r²SCAN+rVV10 against rev-vdW-DF2": {"on_each_member's_sign": {"agree": 1, "disagree": 0, "too_close_to_tell": 1}, "on_each_pair's_order": {"agree": 1, "disagree": 0}, "mean_difference": 0.035, "mean_absolute_difference_as_percent_of_the_mean_size": 5.8, "mean_absolute_difference_in_changes_between_members_as_percent_of_their_mean_size": 1.0}, "optB88-vdW against rev-vdW-DF2": {"on_each_member's_sign": {"agree": 1, "disagree": 0, "too_close_to_tell": 1}, "on_each_pair's_order": {"agree": 1, "disagree": 0}, "mean_difference": 0.005, "mean_absolute_difference_as_percent_of_the_mean_size": 0.8, "mean_absolute_difference_in_changes_between_members_as_percent_of_their_mean_size": 1.0}, "BEEF-vdW against rev-vdW-DF2": {"on_each_member's_sign": {"agree": 1, "disagree": 0, "too_close_to_tell": 1}, "on_each_pair's_order": {"agree": 1, "disagree": 0}, "mean_difference": 0.03, "mean_absolute_difference_as_percent_of_the_mean_size": 5.0, "mean_absolute_difference_in_changes_between_members_as_percent_of_their_mean_size": 2.0}}}]}